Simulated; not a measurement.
{"property": "wetting of a surface by a metal: the energies of its first pseudomorphic layers", "metal": "Ta", "substrate": "monolayer MoS₂", "series": ["Whole layers on monolayer MoS₂, by the metal", "Whole layers of Ta, by the substrate"], "slab": "It's one free-standing layer. Its cell has 3 atoms.", "method": "Plane-wave PAW DFT, with a dipole correction, a 15×15 k-mesh and 0.15 eV of Gaussian smearing, from which the energies are extrapolated to none. r²SCAN+rVV10 (cutoff 450 eV) chose the structures. PBEsol (420 eV) and rev-vdW-DF2 (420 eV) relaxed those again wherever they give a value, with no wider search. Each of these has its own lattice constant. In the DFT code each final energy had a search for lower electronic states with collinear spins, which doesn't try every magnetic order. There is no spin–orbit, zero-point or thermal term, and no vibrations were calculated. The free atom is in each method's lowest state, which needn't be the real atom's.", "search": "Each layer has one atom in the face's smallest cell. It was relaxed from several symmetric places on each of the lowest stacks so far. Each method then relaxed the best again from a shifted start with no symmetry, while the other places may be saddles. Structures in which the metal tears the sheet weren't searched for, and can lie lower. The face's smallest cell allows nothing with a longer period, such as a slightly denser or looser layer, a dislocation, a ripple, or an alloy or antiferromagnetic order within a layer, any of which could lie lower. The clean face is unreconstructed too, which favours wetting where the real one reconstructs.", "definitions": "A layer's energy is the best stack's with it less the best without it, for each atom, over the unstrained bulk metal. If the first is negative, a whole layer is lower than large islands on this bare surface, so the metal wets it in equilibrium. If it's positive, this pseudomorphic layer alone doesn't wet.", "known_errors": "This method missed our own mark against measurements. In r²SCAN+rVV10 the first layer's sign gave the observed growth in 29 of 35 pairs, and wrongly said 'wets' in 1 and 'does not wet' in 5, while guessing that metals alone are wetted gets 29. Most of the latter misses are cobalt's. Real growth needn't be in equilibrium, and no nitride or carbide was among those pairs. On twelve of their own faces, metals' layers, which should be zero, were within 0.04 eV of it (about 1% of their cohesive energies). The smallest cell can hold a layer that isn't stable. ", "layers'_energies_over_the_bulk_metal_eV": {"layer 1": {"r²SCAN+rVV10": 1.94, "PBEsol": 1.81, "rev-vdW-DF2": 1.9}, "layer 2": {"r²SCAN+rVV10": 0.01, "PBEsol": -0.02, "rev-vdW-DF2": -0.08}, "layer 3": {"r²SCAN+rVV10": 0.16, "PBEsol": 0.12, "rev-vdW-DF2": 0.14}}, "agreement_on_the_sign": {"layer 1": "all 3 methods agree", "layer 2": "too close to tell, as a value is within 0.04 eV of zero", "layer 3": "all 3 methods agree"}, "first_layer's_change_of_the_surface_energy_J_per_m2": {"r²SCAN+rVV10": 3.56, "PBEsol": 3.39, "rev-vdW-DF2": 3.49}, "first_layer's_binding_against_free_atoms_eV": {"r²SCAN+rVV10": 6.37, "PBEsol": 7.13, "rev-vdW-DF2": 6.36}, "free_atom's_unpaired_electrons": {"r²SCAN+rVV10": 3.0, "PBEsol": 3.0, "rev-vdW-DF2": 3.0}, "bulk_metal_cohesive_energy_eV": {"r²SCAN+rVV10": 8.31, "PBEsol": 8.93, "rev-vdW-DF2": 8.26}, "in_r²SCAN+rVV10": {"surface_cell_ang": [[3.172, 0.0], [1.586, 2.747]], "bulk_metal": "bcc, with a = 3.294 Å", "principal_strains_of_the_layers_percent": {"against its own bcc (110)": [17.9, -3.7], "against fcc (111) at the same volume per atom": [8.1, 8.1]}, "clean_slab": {"highest_filled_and_lowest_empty_level_on_the_mesh_from_the_vacuum_eV": [-6.16, -4.39]}, "with 1 layer": {"neighbours_beneath_from_the_first_layer_up": ["3 S at 2.38 Å, and straight above Mo at a depth of 3.22 Å"], "top_layer's_other_places_over_this_one_eV": {"1 S at 2.41 Å, and straight above S at a depth of 2.41 Å": 0.64, "3 S at 2.47 Å": 0.79}, "bader_charges_from_the_first_layer_up_e": [0.78], "Hirshfeld_moments_from_the_first_layer_up_muB": [0.0], "top_layer's_d_band_centre_within_-10_to_8_eV_of_the_Fermi_level_eV": 0.62, "work_function_eV": 4.74, "atoms_ang": ["S 1.586 0.916 1.975", "Mo 0.000 0.000 3.504", "S 1.586 0.916 5.210", "Ta 4.759 2.747 6.728"]}, "with 2 layers": {"neighbours_beneath_from_the_first_layer_up": ["1 S at 2.49 Å and 2 S at 2.51 Å, and straight above Mo at a depth of 3.37 Å", "2 Ta at 2.70 Å"], "bader_charges_from_the_first_layer_up_e": [0.65, 0.0], "Hirshfeld_moments_from_the_first_layer_up_muB": [0.01, 0.49], "top_layer's_d_band_centre_within_-10_to_8_eV_of_the_Fermi_level_eV": 1.12, "work_function_eV": 4.59, "atoms_ang": ["S 2.211 1.277 2.283", "Mo 0.625 0.361 3.819", "S 2.220 1.282 5.486", "Ta 0.652 0.376 7.192", "Ta 3.016 1.741 9.374"]}, "with 3 layers": {"neighbours_beneath_from_the_first_layer_up": ["2 S at 2.46 Å and 1 S at 2.47 Å, and straight above Mo at a depth of 3.33 Å", "2 Ta at 2.77 Å", "2 Ta at 2.67 Å, and straight above Ta at a depth of 4.43 Å"], "bader_charges_from_the_first_layer_up_e": [0.63, 0.15, -0.1], "Hirshfeld_moments_from_the_first_layer_up_muB": [-0.01, 0.01, 0.56], "top_layer's_d_band_centre_within_-10_to_8_eV_of_the_Fermi_level_eV": 1.21, "work_function_eV": 4.55, "atoms_ang": ["S 2.104 1.215 2.278", "Mo 0.516 0.298 3.814", "S 2.101 1.213 5.492", "Ta 0.517 0.299 7.140", "Ta 2.868 1.655 9.416", "Ta 5.220 3.013 11.567"]}}, "run_times": ["r²SCAN+rVV10 scan of a sheet's lattice constant in the DFT code (3 atoms): 13 s on 8 vCPUs (AMD EPYC).", "r²SCAN+rVV10 relaxation of a clean slab (3 atoms): 16 s on 16 vCPUs (AMD EPYC).", "r²SCAN+rVV10 relaxation of whole layers, with the search for lower states, in the DFT code, 39 runs (4 to 6 atoms): 27 to 760 s each on 8 vCPUs (AMD EPYC, Intel Xeon).", "r²SCAN+rVV10 relaxation of whole layers from a shifted start, with no symmetry, in the DFT code, 3 runs (4 to 6 atoms): 16 to 65 s each on 8 vCPUs (AMD EPYC).", "PBEsol scan of a sheet's lattice constant in the DFT code (3 atoms): 12 s on 8 vCPUs (AMD EPYC).", "PBEsol relaxation of a clean slab (3 atoms): 4 s on 16 vCPUs (AMD EPYC).", "PBEsol relaxation of whole layers, with the search for lower states, in the DFT code, 3 runs (4 to 6 atoms): 20 to 61 s each on 8 vCPUs (AMD EPYC).", "PBEsol relaxation of whole layers from a shifted start, with no symmetry, in the DFT code, 3 runs (4 to 6 atoms): 10 to 20 s each on 8 vCPUs (AMD EPYC).", "rev-vdW-DF2 scan of a sheet's lattice constant in the DFT code (3 atoms): 16 s on 8 vCPUs (AMD EPYC).", "rev-vdW-DF2 relaxation of a clean slab (3 atoms): 4 s on 16 vCPUs (AMD EPYC).", "rev-vdW-DF2 relaxation of whole layers, with the search for lower states, in the DFT code, 3 runs (4 to 6 atoms): 28 to 101 s each on 8 vCPUs (AMD EPYC).", "rev-vdW-DF2 relaxation of whole layers from a shifted start, with no symmetry, in the DFT code, 3 runs (4 to 6 atoms): 16 to 22 s each on 8 vCPUs (AMD EPYC).", "r²SCAN+rVV10 single point of a clean slab, with the search for lower states, in the DFT code (3 atoms): 15 s on 16 vCPUs (AMD EPYC).", "r²SCAN+rVV10 states of a free atom in the DFT code (1 atoms): 49 s on 8 vCPUs (AMD EPYC).", "r²SCAN+rVV10 relaxation of a bulk metal in the DFT code (1 atoms): 12 s on 8 vCPUs (AMD EPYC).", "PBEsol single point of a clean slab, with the search for lower states, in the DFT code (3 atoms): 12 s on 16 vCPUs (AMD EPYC).", "PBEsol states of a free atom in the DFT code (1 atoms): 16 s on 8 vCPUs (AMD EPYC).", "PBEsol relaxation of a bulk metal in the DFT code (1 atoms): 8 s on 8 vCPUs (AMD EPYC).", "rev-vdW-DF2 single point of a clean slab, with the search for lower states, in the DFT code (3 atoms): 10 s on 16 vCPUs (AMD EPYC).", "rev-vdW-DF2 states of a free atom in the DFT code (1 atoms): 31 s on 8 vCPUs (AMD EPYC).", "rev-vdW-DF2 relaxation of a bulk metal in the DFT code (1 atoms): 11 s on 8 vCPUs (AMD EPYC)."]}